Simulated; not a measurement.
{"material": "amorphous Si₆₅Al₂₉Ta₆ oxide", "family": "silicate, aluminate and oxynitride glasses", "design": {"Al": 29, "Mg": 0, "Sr": 0, "La": 0, "Y": 0, "Sc": 0, "Ta": 6, "Ti": 0, "nitrogen": 0}, "nominal_atomic_percent": {"Si": 22.53, "Al": 10.05, "Ta": 2.08, "O": 65.34}, "method": "One small cell of this glass, which a learned potential quenched from the melt. r²SCAN in the DFT code relaxed the atoms without spin, in a cell whose volume the potential had set, and HSE06 was run on the result. A gap lies between a cell's highest filled and lowest empty levels at Γ, so tail and defect states count. The formation energy is from the elements' crystals and O₂ and N₂ molecules, with no correction. The quench is many orders of magnitude faster than any real melt's, and the glass has no hydrogen or pores, so a deposited film may be denser or lighter. This composition may crystallise or unmix when it is really melted.", "check_against_measurements": "None of these values has been checked against measurements.", "atoms_in_the_cell": {"Al": 8, "O": 53, "Si": 18, "Ta": 2}, "shows_crystalline_order": false, "formation_energy_ev_per_atom": -2.967, "r2scan_gap_ev": 4.773, "hse06_gap_ev": 6.003, "relaxation": {"converged": true, "steps": 9, "energy_change_ev": -0.089, "largest_force_left_ev_per_angstrom": 0.023}, "structure_from_the_learned_potential": {"cubic_cell_side_angstrom": 10.577, "positions_angstrom": {"Al": [[4.536, 7.27, 9.811], [2.314, 8.591, 7.996], [2.963, 2.898, 6.749], [0.272, 4.466, 5.601], [3.145, 6.873, 3.007], [5.905, 2.59, 5.254], [3.777, 9.01, 4.861], [0.052, 3.701, 8.109]], "O": [[0.048, 0.694, 0.062], [2.229, 1.306, 7.056], [0.942, 5.829, 4.856], [6.0, 4.568, 1.611], [9.986, 9.604, 7.213], [10.149, 2.005, 7.923], [4.068, 3.151, 0.531], [4.841, 8.485, 0.442], [8.194, 9.523, 5.238], [0.347, 7.272, 10.252], [9.383, 5.492, 0.817], [4.133, 3.788, 7.66], [2.25, 6.893, 1.543], [6.031, 3.635, 9.539], [8.689, 4.298, 9.136], [10.081, 3.321, 4.571], [2.503, 7.757, 4.532], [10.563, 1.477, 2.649], [8.902, 8.187, 1.095], [4.069, 2.383, 5.31], [8.471, 6.94, 9.393], [1.514, 10.051, 8.773], [10.442, 8.219, 5.023], [9.742, 4.865, 6.967], [1.663, 9.282, 0.698], [4.049, 5.432, 3.278], [2.767, 7.681, 9.493], [6.116, 3.946, 4.179], [4.763, 10.202, 9.038], [2.603, 1.073, 0.216], [9.216, 2.802, 0.798], [7.039, 9.72, 10.482], [6.898, 9.033, 2.493], [0.028, 0.818, 5.286], [5.092, 0.623, 0.828], [4.317, 8.218, 3.079], [6.271, 9.982, 6.978], [6.448, 0.974, 4.799], [5.711, 8.918, 4.799], [6.511, 5.284, 7.59], [4.579, 5.66, 10.289], [3.192, 10.562, 4.491], [1.401, 3.797, 6.843], [8.575, 7.334, 6.727], [5.359, 7.769, 8.345], [1.465, 7.539, 6.951], [6.384, 6.547, 3.406], [3.71, 9.069, 6.831], [8.586, 0.259, 1.612], [0.47, 4.018, 9.771], [1.837, 2.319, 4.246], [6.417, 2.812, 6.903], [3.761, 1.763, 2.654]], "Si": [[1.766, 7.721, 0.281], [5.726, 3.829, 7.936], [9.404, 6.985, 0.149], [1.159, 7.31, 5.396], [5.916, 8.086, 3.314], [6.729, 10.126, 5.433], [9.598, 4.124, 10.506], [1.48, 0.016, 10.365], [9.734, 1.333, 1.27], [5.419, 9.897, 10.518], [3.87, 1.657, 1.053], [3.241, 1.531, 4.143], [7.884, 9.442, 1.263], [5.622, 5.058, 3.14], [5.101, 9.238, 7.77], [0.25, 1.978, 4.144], [9.281, 8.661, 6.075], [5.186, 4.277, 0.213]], "Ta": [[8.265, 5.822, 7.884], [0.479, 0.642, 7.13]]}}, "structure_relaxed_by_dft": {"cubic_cell_side_angstrom": 10.577, "positions_angstrom": {"Al": [[4.531, 7.257, 9.821], [2.318, 8.591, 8.007], [2.994, 2.888, 6.724], [0.256, 4.488, 5.62], [3.147, 6.841, 2.993], [5.925, 2.577, 5.242], [3.796, 8.989, 4.822], [0.172, 3.717, 8.118]], "O": [[0.045, 0.698, 0.085], [2.226, 1.31, 7.036], [0.914, 5.85, 4.864], [6.013, 4.518, 1.598], [9.968, 9.612, 7.224], [10.195, 2.035, 7.959], [4.042, 3.155, 0.516], [4.813, 8.496, 0.434], [8.212, 9.517, 5.238], [0.331, 7.279, 10.243], [9.376, 5.519, 0.832], [4.14, 3.801, 7.647], [2.235, 6.869, 1.536], [6.012, 3.599, 9.531], [8.611, 4.373, 9.202], [10.079, 3.347, 4.583], [2.503, 7.742, 4.522], [10.532, 1.488, 2.668], [8.914, 8.223, 1.084], [4.08, 2.385, 5.285], [8.439, 6.974, 9.404], [1.519, 10.06, 8.779], [10.45, 8.253, 5.016], [9.773, 4.846, 7.039], [1.67, 9.273, 0.709], [4.06, 5.408, 3.249], [2.755, 7.664, 9.497], [6.13, 3.943, 4.183], [4.76, 10.204, 9.019], [2.591, 1.073, 0.224], [9.214, 2.817, 0.797], [7.018, 9.709, 10.472], [6.885, 9.037, 2.468], [10.572, 0.869, 5.329], [5.093, 0.637, 0.806], [4.319, 8.191, 3.088], [6.29, 9.952, 6.974], [6.454, 0.952, 4.794], [5.728, 8.898, 4.782], [6.532, 5.26, 7.593], [4.592, 5.651, 10.307], [3.22, 10.55, 4.487], [1.443, 3.814, 6.815], [8.603, 7.315, 6.716], [5.36, 7.759, 8.363], [1.452, 7.566, 6.95], [6.396, 6.531, 3.344], [3.716, 9.056, 6.835], [8.558, 0.285, 1.607], [0.442, 4.047, 9.793], [1.829, 2.293, 4.263], [6.417, 2.786, 6.896], [3.755, 1.758, 2.646]], "Si": [[1.755, 7.712, 0.286], [5.733, 3.801, 7.932], [9.389, 6.999, 0.149], [1.154, 7.329, 5.388], [5.926, 8.066, 3.292], [6.736, 10.109, 5.43], [9.57, 4.152, 10.518], [1.474, 0.009, 10.378], [9.722, 1.353, 1.277], [5.398, 9.903, 10.503], [3.863, 1.66, 1.043], [3.241, 1.522, 4.138], [7.874, 9.456, 1.243], [5.635, 5.032, 3.117], [5.108, 9.223, 7.769], [0.24, 1.999, 4.165], [9.296, 8.659, 6.091], [5.188, 4.254, 0.209]], "Ta": [[8.272, 5.815, 7.913], [0.473, 0.662, 7.147]]}}, "run_times": ["a learned potential's quench at 7 K/ps in LAMMPS, 4 melts to a run, 4 runs (398 to 404 atoms): 4,171 to 4,236 s each on 4 vCPUs (AMD EPYC).", "a learned potential's quench of 6 small cells in LAMMPS (81 atoms): 181 s on 4 vCPUs (AMD EPYC).", "r²SCAN relaxation, 6 runs (81 to 83 atoms): 27 to 106 s each on 16 vCPUs (AMD EPYC, Intel Xeon).", "r²SCAN single point, 6 runs (81 to 83 atoms): 7 to 22 s each on 16 vCPUs (AMD EPYC).", "HSE06 single point, 6 runs (81 to 83 atoms): 15 to 29 s each on 16 vCPUs (AMD EPYC)."]}